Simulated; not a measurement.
{"formula": "YPt2B2", "space_group": "C2/c", "property": "plasma frequency and Fermi velocity", "method": {"name": "r²SCAN", "program": "The DFT code and BoltzTraP2 26.3.1", "known_error": "In our tests on 28 metals, its plasma frequencies missed the measured ones by 13% in the median and were mostly too high, most of all in the magnets Fe and FeSn, at 1.7 and 2.6 times the measured."}, "notes": ["BoltzTraP2 interpolated the bands from 1020 irreducible k-points. The sums over the Fermi surface are at 300 K, without spin–orbit coupling. The plasma frequency is Drude's, unscreened. All electrons are taken to have one mean free path λ, which isn't calculated. Correlations that make electrons heavier are left out."], "values": {"plasma_frequency_eV": 3.31, "rms_fermi_velocity_1e5_m_per_s": 3.9, "resistivity_times_mean_free_path_1e-16_ohm_m2": 19.5, "lowest_plasma_frequency_eV": 2.46, "highest_plasma_frequency_eV": 4.02, "resistivity_times_mean_free_path_along_best_axis_1e-16_ohm_m2": 14.9, "resistivity_times_mean_free_path_along_worst_axis_1e-16_ohm_m2": 28.7}, "structure": {"cell": {"a": 8.857, "b": 5.516, "c": 7.389, "beta": 126.69}, "sites": [["Y", "4e", 0, 0.1354, 0.25], ["Pt", "8f", 0.181, 0.346, 0.7962], ["B", "8f", 0.1015, 0.4238, 0.0218]], "relaxed_in": "r²SCAN", "starting_structure": "a guess, made by putting other elements into another crystal's structure, and relaxing or resizing it with learned potentials"}, "ground_state": {"method": "r²SCAN", "program": "dft", "energy_above_hull_meV_per_atom": 68, "magnetic_order": "none"}, "notes_on_the_results": {"notes": ["The plasma frequency is 4.02 eV along b, 3.26 at 9° from a and 2.46 at 9° from the normal to the ab plane, with a root mean square of 3.31. On their own k-mesh, these sums have 0.40 states per eV and atom at the Fermi level.", "The resistivity times λ is 14.9 × 10⁻¹⁶ Ω m² along b, 19.3 at 12° from a and 28.7 at 12° from the normal to the ab plane, with a harmonic mean of 19.5."]}, "run_times": {"this_property": ["r²SCAN single point with band energies, 5 runs (10 atoms, 336 k-points): from 7 s (bands at 139 k-points) to 17 s (bands at 1,020 k-points) on 16 vCPUs (AMD EPYC), summing to 61 s.", "BoltzTraP2, band interpolation and Boltzmann transport, 3 runs (10 atoms): from 3 s (4 bands, 139 irreducible k-points) to 6 s (4 bands, 1,020 irreducible k-points) on 4 vCPUs (AMD EPYC), summing to 13 s.", "Together these used 17 vCPU-minutes."]}}